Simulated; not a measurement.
{"formula": "Zr2Pt2In", "space_group": "P4_2/mnm", "property": "Bader charges", "method": {"name": "r²SCAN, with Bader's analysis of the density", "program": "our DFT code", "known_error": "In our tests on over 100 crystals, our DFT code's and VASP's mean charges of an element differed by 0.01 e in the median, and by about 0.3 e at most, in perchlorates, where our DFT code's match a calculation with all the electrons."}, "notes": ["A Bader charge is not an oxidation state: in a salt it's usually smaller, and in an alloy it also counts how the atoms share the space.", "Our own script averages the atoms' charges, and gives any maximum of the density on a bond between two like atoms of a non-metal or metalloid to those atoms.", "Electrons between the atoms, as in an electride, count as an atom's unless the density has a maximum there.", "The values leave out spin–orbit coupling."], "structure": {"cell": {"a": 7.524, "c": 6.861}, "sites": [["Zr", "4f", 0.1521, 0.1521, 0], ["Zr", "4g", 0.3152, 0.6848, 0], ["Pt", "8j", 0.3691, 0.3691, 0.2176], ["In", "4d", 0, 0.5, 0.25]], "relaxed_in": "r²SCAN", "starting_structure": "a guess, made by putting other elements into a known structure and scaling its cell"}, "values": {"mean_charges_e": {"Zr": 1.75, "Pt": -1.73, "In": -0.05}, "mean_basin_volumes_Å3": {"Zr": 13.7, "Pt": 23.9, "In": 22.0}}, "ground_state": {"method": "r²SCAN", "program": "our DFT code", "energy_above_hull_meV_per_atom": 0, "magnetic_order": "none"}, "run_times": {"this_property": ["Our DFT code, r²SCAN single point with Bader charges (20 atoms, 250 k-points): 13 s on 16 vCPUs (AMD EPYC)."]}}